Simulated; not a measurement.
{"property": "local vibrational modes of a defect", "host": "α-Al₂O₃", "formula": "Al2O3", "defect": "Mg on a site of Al", "symbol": "Mg_Al", "charge": "-1", "space_group_of_the_host": "R-3c", "series": ["Local modes of an atom on a site of Al in α-Al₂O₃", "Local modes of Mg_Al in α-Al₂O₃, by charge", "Local modes of Mg_Al(-1) across hosts"], "method": "Every value is calculated by DFT, and not measured, in the plane-wave PAW program VASP 6.6.1, and is in the meta-GGA r²SCAN unless it's under another method's name. The cell has 80 sites, on the lattice of r²SCAN in our DFT code, with one mean-value k-point, a cutoff of 500 eV and the PAW files Al, Mg and O_GW_new. Its charge has a uniform background, and its forces no correction for that. Each run began with a rough one in PBEsol, from neutral atoms, whose mismatch in charge can set off a BRMIX warning there. The form and spin that it starts from were the lowest at this charge in HSE06, in a search of many sites, shapes and spins in our DFT code, on an earlier build, in which this charge is stable for some Fermi levels. That leaves out states whose carrier spreads into the host's bands. Such a search misses a lower form in about 4% of cases. r²SCAN relaxed that start, and moved the light atom (Mg#1) by ±0.02 Å along three axes. The other force constants began as the perfect supercell's in r²SCAN, with guessed springs for new bonds. Those that a local mode needs were then calculated, by further moves along it, until at least 95% of it lay along calculated moves. That analysis is by our own code. To compare methods, the screened hybrid HSE06 and the GGAs PBEsol and RPBE were each set to relax the defect in that cell, and to move one light atom there along its stiffest axis. All keep that one lattice. Each method's own would change its values. There is no dispersion term, spin–orbit coupling, temperature or zero-point expansion of the lattice.", "lab_check": "For modes of heavier atoms, r²SCAN passed a check against 45 measured lines in semiconductors, with none in an oxide. It found no mode for one. Its harmonic values of the rest were 2.0% off on average and 9% at worst, and its changes between defects in one host were 8% off, with the right sign in 269 of the 270 that were over 3%. HSE06 was about 2% off, and PBEsol and RPBE 3 to 4% too low. Over both H and heavier atoms, 45 isotope shifts were 4.6% off. Most of the measured lines were read in abstracts, reviews and tables, and no mode in a gap of the host's bands was among them.", "known_error": "In 95 defects in oxides, nitrides and other crystals with wide gaps, a cell of about twice this size changed local modes by 0.5% on average and 2.6% at most, but for one that relaxed otherwise. A 2×2×2 k-mesh changed those of about 120 defects by 0.2% on average and 3% at most. Harder PAW files at 950 eV changed 115 defects' modes by 0.5% on average and 7% at most. Moving every atom changed three defects' by at most 0.2%. A mode near a band's edge can count as local in one cell and not in another, and one can be missed if it's weakly localised, above all in a gap, or if it lies mostly on a displaced neighbour. Under 1,000 cm⁻¹ HSE06's values, which come from its forces, are now and then rough. ", "definitions": "A local mode here lies outside the perfect crystal's phonon bands (over 1% above their top, or in a gap and 2.5% clear of them), and has at least 30% of its kinetic energy on the light atoms and their neighbours. The defect's other atoms may have modes of their own, which are given apart, and only where they were calculated and lie over 2% above the bands. The point group is that of the atoms within about 3 Å of the defect, to 0.05 Å. Modes that it makes degenerate are given as one, at their mean, since the cell's shape and its k-points can split them, and can lower the point group too. Wavenumbers are harmonic unless they're called anharmonic, and are for each element's commonest isotope. Whether a mode shows in infrared absorption or Raman scattering isn't calculated. A light atom's force constants and own wavenumbers are with every other atom held, along its three principal axes, and aren't lines of a spectrum. Its quartiles are those of the wavenumbers among which its kinetic energy along that axis is shared once all atoms move. Inside the host's bands these are rough, since they rest mostly on the perfect crystal's force constants, and are no sharp lines. A small v is a vacancy.", "structure_in_r²SCAN": {"shape": "One Mg lies on a 6-fold site of Al, with 6 O at 1.94 to 2.08 Å.", "point_group": "C3", "atoms_Å": {"Mg#1": "0.000 0.000 0.000", "O#2": "-0.992 1.462 -0.813", "O#3": "-0.769 -1.592 -0.813", "O#4": "1.763 0.128 -0.813", "O#5": "0.738 -1.308 1.442", "O#6": "0.765 1.295 1.442", "O#7": "-1.504 0.015 1.442"}, "largest_force_left_eV/Å": 0.005}, "electrons_in_r²SCAN": {"net_spin_μB": 0, "least_gap_within_one_spin_at_the_k_point_eV": 8.03, "energies_of_other_net_spins_above_it_unrelaxed_eV": {"2 μB": 8.05}}, "top_of_the_host's_phonon_bands_in_r²SCAN": "877 cm⁻¹, from the force constants of a perfect cell of 190 sites. Those lack the long-range field of the longest longitudinal optical waves, which may lie higher, or in a gap. Without that field a gap among the optical bands can also close, and a mode in it then isn't listed.", "local_modes": "In r²SCAN none was found about Mg#1, whose motion is shared among the host's own modes, or only weakly localised.", "light_atoms_in_r²SCAN": [{"atom": "Mg#1", "neighbours_Å": {"O#2": 1.945, "O#4": 1.946, "O#3": 1.946, "O#5": 2.083, "O#6": 2.084, "O#7": 2.084}, "principal_axes": [{"axis": "0.62 -0.78 0.01", "force_constant_eV/Å²": 18.0, "own_wavenumber_cm⁻¹": 451, "quartiles_cm⁻¹": [310, 410, 520]}, {"axis": "-0.78 -0.62 0.00", "force_constant_eV/Å²": 17.9, "own_wavenumber_cm⁻¹": 450, "quartiles_cm⁻¹": [310, 410, 520]}, {"axis": "0.00 0.01 1.00", "force_constant_eV/Å²": 14.3, "own_wavenumber_cm⁻¹": 402, "quartiles_cm⁻¹": [290, 360, 440]}]}], "own_wavenumber_of_Mg#1_along_its_stiffest_axis": {"by_method_cm⁻¹": {"r²SCAN": 451, "HSE06": 447, "PBEsol": 447, "RPBE": 454}, "methods'_range_as_%_of_their_mean": 1.7}, "bonds_by_method_Å": {"mean from Mg#1 to O#2, O#4 and O#3": {"r²SCAN": 1.945, "HSE06": 1.947, "PBEsol": 1.943, "RPBE": 1.94}}, "host_crystal": {"primitive_cell_Å": ["-4.7596 0.0000 0.0000", "2.3798 -4.1219 0.0000", "-2.3798 1.3740 4.3321"], "supercell_matrices": {"80 sites": [[-2, -2, 0], [-2, 0, 0], [0, 0, -2]]}}, "run_times": ["r²SCAN relaxation, force constants and local modes, in VASP, in the small cell (80 atoms): 464 s on 16 vCPUs (Intel Xeon).", "HSE06 relaxation and displacements, in VASP, in the small cell (80 atoms): 497 s on 16 vCPUs (AMD EPYC).", "PBEsol relaxation and displacements, in VASP, in the small cell (80 atoms): 226 s on 16 vCPUs (Intel Xeon).", "RPBE relaxation and displacements, in VASP, in the small cell (80 atoms): 152 s on 16 vCPUs (AMD EPYC).", "r²SCAN single point at another spin, in VASP, in the small cell (80 atoms): 83 s on 16 vCPUs (AMD EPYC)."]}